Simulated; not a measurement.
{"formula": "SrB2Se6", "space_group": "Cmce", "property": "phonon spectrum", "method": {"name": "harmonic phonons by finite displacements in r²SCAN+rVV10", "program": "Our DFT code for the forces and phonopy 4.13 for the interpolation, with our own scripts for the force constants and sums", "known_error": "In our tests of r²SCAN, 11 of 136 crystals with a measured structure had an imaginary mode, and in 7 crystals whose lowest mode was at 20i to 73i cm⁻¹, VASP's lay within 9 cm⁻¹ of it."}, "notes": ["The force constants are from frozen waves at 6 distinct wavevectors, on a superlattice that is at least 13 Å across.", "The LO–TO splitting is from Born charges and ε∞ found by perturbation theory in our DFT code with r²SCAN.", "The zone's boundary is listed only where a wave doubles the cell.", "The dispersion's lines are in the reciprocal axes of the conventional cell, and run from Γ up to the wave that doubles the primitive cell. A point with * is interpolated, which is least sure for the lowest branches, and can make a real mode imaginary. At ζ = 0 the longitudinal modes have their shift for that direction.", "A negative frequency is an imaginary one.", "Wavevectors q are in the reciprocal axes of the conventional cell.", "The remaining notes are on the crystal's structure and ground state.", "The gap in r²SCAN+rVV10 is typically 20 to 30% too narrow, by our tests."], "caution": "Some of these results are doubtful; see the notes after them.", "structure": {"cell": {"a": 12.615, "b": 6.89, "c": 10.098}, "sites": [["Sr", "4a", 0, 0, 0], ["B", "8d", 0.3933, 0, 0], ["Se", "8f", 0, 0.0897, 0.3537], ["Se", "16g", 0.1915, 0.2122, 0.5893]], "relaxed_in": "r²SCAN+rVV10", "starting_structure": "a guess, made by putting other elements into another crystal's structure, and relaxing or resizing it with learned potentials"}, "values": {"has_imaginary_modes": true, "most_imaginary_frequency_cm-1": -26, "most_imaginary_at": "Γ", "highest_frequency_cm-1": 687, "optical_frequencies_at_gamma_cm-1": [-26, 8, 23, 33, 60, 61, 66, 95, 97, 99, 102, 103, 104, 104, 105, 107, 108, 108, 114, 127, 132, 144, 145, 149, 150, 170, 170, 174, 175, 192, 194, 218, 221, 239, 240, 271, 272, 277, 279, 507, 510, 542, 549, 554, 555, 644, 644, 649, 652, 658, 668], "frequencies_at_zone_boundary_cm-1": {"q = (1, 0, 0)": [5, 16, 40, 50, 50, 58, 59, 59, 61, 63, 64, 75, 77, 80, 103, 103, 113, 117, 120, 122, 123, 126, 128, 131, 138, 144, 157, 159, 163, 171, 171, 177, 179, 179, 231, 234, 235, 235, 269, 272, 275, 279, 497, 497, 567, 567, 568, 582, 630, 630, 631, 638, 681, 687], "q = (0, 0, 1/2)": [11, 11, 17, 17, 28, 28, 45, 45, 64, 64, 95, 95, 99, 99, 103, 103, 104, 104, 108, 108, 115, 115, 131, 131, 145, 145, 150, 150, 172, 172, 172, 172, 193, 193, 220, 220, 239, 239, 272, 272, 278, 278, 509, 509, 547, 547, 555, 555, 644, 644, 653, 653, 662, 662], "q = (1, 0, 1/2)": [15, 15, 41, 41, 53, 53, 62, 62, 64, 64, 69, 69, 80, 80, 103, 103, 114, 114, 123, 123, 123, 123, 129, 129, 143, 143, 158, 158, 168, 168, 175, 175, 178, 178, 233, 233, 235, 235, 271, 271, 277, 277, 497, 497, 567, 567, 575, 575, 630, 630, 634, 634, 684, 684], "q = (1/2, 1/2, 1/2)": [23, 23, 38, 38, 43, 43, 60, 60, 61, 61, 88, 88, 90, 90, 102, 102, 103, 103, 113, 113, 122, 122, 123, 123, 148, 148, 156, 156, 169, 169, 174, 174, 186, 186, 226, 226, 237, 237, 274, 274, 275, 275, 503, 503, 557, 557, 561, 561, 636, 636, 653, 653, 669, 669], "q = (1/2, 1/2, 0)": [24, 24, 38, 38, 42, 42, 53, 53, 67, 67, 87, 87, 91, 91, 101, 101, 103, 103, 112, 112, 121, 121, 124, 124, 148, 148, 156, 156, 169, 169, 175, 175, 186, 186, 226, 226, 237, 237, 273, 273, 276, 276, 503, 503, 557, 557, 561, 561, 637, 637, 653, 653, 669, 669]}, "dispersion_cm-1": {"(ζ, 0, 0)": {"ζ = 0": [-26, 0, 0, 0, 8, 23, 33, 60, 64, 66, 95, 97, 99, 102, 103, 104, 105, 107, 108, 108, 113, 114, 127, 132, 144, 146, 149, 150, 170, 170, 174, 175, 192, 194, 220, 221, 239, 240, 271, 272, 277, 279, 507, 510, 542, 549, 554, 578, 644, 644, 649, 652, 658, 668], "ζ = 1/2*": [-12, 10, 23, 35, 42, 44, 46, 57, 65, 70, 76, 80, 90, 90, 98, 100, 104, 106, 119, 120, 121, 122, 132, 137, 139, 140, 155, 156, 162, 168, 178, 179, 182, 185, 226, 227, 237, 239, 270, 272, 276, 279, 501, 501, 557, 559, 561, 580, 637, 638, 638, 641, 676, 676], "ζ = 1": [5, 16, 40, 50, 50, 58, 59, 59, 61, 63, 64, 75, 77, 80, 103, 103, 113, 117, 120, 122, 123, 126, 128, 131, 138, 144, 157, 159, 163, 171, 171, 177, 179, 179, 231, 234, 235, 235, 269, 272, 275, 279, 497, 497, 567, 567, 568, 582, 630, 630, 631, 638, 681, 687]}, "(0, ζ, 0)": {"ζ = 0": [-26, 0, 0, 0, 8, 23, 33, 60, 61, 66, 95, 97, 99, 102, 103, 104, 104, 105, 107, 108, 114, 120, 132, 132, 144, 145, 149, 150, 170, 170, 174, 183, 192, 194, 218, 221, 239, 240, 271, 272, 277, 279, 507, 510, 542, 549, 554, 555, 644, 644, 649, 658, 666, 668], "ζ = 1/2*": [17, 26, 37, 38, 42, 53, 56, 62, 72, 76, 77, 84, 88, 90, 95, 98, 102, 103, 106, 106, 123, 126, 129, 133, 146, 148, 153, 157, 166, 170, 172, 174, 187, 189, 225, 228, 237, 237, 273, 273, 275, 276, 502, 505, 556, 558, 559, 561, 636, 639, 649, 654, 668, 671], "ζ = 1": [5, 16, 40, 50, 50, 58, 59, 59, 61, 63, 64, 75, 77, 80, 103, 103, 113, 117, 120, 122, 123, 126, 128, 131, 138, 144, 157, 159, 163, 171, 171, 177, 179, 179, 231, 234, 235, 235, 269, 272, 275, 279, 497, 497, 567, 567, 568, 582, 630, 630, 631, 638, 681, 687]}, "(0, 0, ζ)": {"ζ = 0": [0, 0, 0, 8, 12, 23, 41, 60, 61, 66, 97, 99, 100, 102, 103, 104, 104, 105, 107, 108, 109, 114, 127, 133, 144, 145, 149, 150, 170, 170, 174, 175, 192, 194, 218, 221, 239, 240, 271, 272, 277, 279, 507, 510, 545, 549, 554, 555, 644, 644, 652, 653, 658, 668], "ζ = 1/4*": [8, 10, 12, 17, 22, 22, 39, 56, 62, 65, 96, 98, 99, 99, 103, 103, 104, 105, 108, 109, 112, 115, 129, 133, 144, 145, 150, 150, 171, 171, 173, 174, 192, 193, 219, 221, 239, 240, 271, 272, 277, 279, 508, 510, 546, 548, 554, 555, 644, 644, 652, 653, 659, 666], "ζ = 1/2": [11, 11, 17, 17, 28, 28, 45, 45, 64, 64, 95, 95, 99, 99, 103, 103, 104, 104, 108, 108, 115, 115, 131, 131, 145, 145, 150, 150, 172, 172, 172, 172, 193, 193, 220, 220, 239, 239, 272, 272, 278, 278, 509, 509, 547, 547, 555, 555, 644, 644, 653, 653, 662, 662]}}, "density_of_states": {"bin_width_cm-1": 40, "percent_of_modes": [8, 12, 19, 13, 11, 7, 7, 0, 0, 0, 0, 0, 4, 4, 4, 4, 7, 0], "percent_imaginary": 0.1}, "mean_frequency_cm-1": null, "zero_point_energy_meV_per_atom": null, "vibrational_entropy_J_per_K_mol_atoms": null, "isochoric_heat_capacity_J_per_K_mol_atoms": null}, "ground_state": {"method": "r²SCAN+rVV10", "program": "our DFT code", "energy_above_hull_meV_per_atom": 21, "magnetic_order": "none"}, "notes_on_the_results": {"notes": ["There are imaginary modes at 1 of the 6 wavevectors that were calculated. The lowest calculated mode is 26i cm⁻¹ at Γ. It has 58% of its kinetic energy on Se and 40% on Sr. Sr moves furthest. So the crystal would distort at 0 K, unless zero-point motion prevents it. Heat can make such a structure stable, which harmonic phonons can't show.", "The optical frequencies at Γ are without the shift of the longitudinal modes, which takes none above the highest.", "The sums over the modes don't count as values, since they need every mode to be real. With every imaginary mode, which is 0.1% of all, taken as a real one of the same size, the sums over the zone give a mean frequency of 236 cm⁻¹, a zero-point energy of 43.9 meV per atom, and at 298 K an entropy of 33.7 and a heat capacity of 21.5 J/(K·mol of atoms). The lowest gap in the spectrum runs from 194 to 218 cm⁻¹.", "The remaining notes are on the crystal's structure and ground state.", "The crystal's strongest bonds, judged by their lengths, formed layers before its relaxation, and now form a three-dimensional network."]}, "run_times": {"this_property": ["Our DFT code, r²SCAN+rVV10 single point, 73 runs: from 11 s (18 atoms, 64 k-points) to 2.6 min (36 atoms, 32 k-points) on 16 vCPUs, summing to 66 min.", "Our DFT code, r²SCAN DFPT permittivity and Born charges with their ground state (18 atoms, 48 k-points, further k-points of its own for the field's response): 44 s on 16 vCPUs (Intel Xeon).", "phonopy, phonon spectrum and thermal properties from given force constants (18 atoms): 4 s on 4 vCPUs (AMD EPYC).", "phonopy, phonon density of states from given force constants (18 atoms): 3 s on 4 vCPUs (AMD EPYC).", "phonopy, phonon dispersion from given force constants (18 atoms): 2 s on 4 vCPUs (AMD EPYC).", "Together these used 18 vCPU-hours."]}}